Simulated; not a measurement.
{"formula": "BaPd4Ga8", "space_group": "I4/mmm", "property": "orbital make-up of the electronic states", "method": {"name": "r²SCAN, with Löwdin's projections of the states", "program": "our DFT code", "known_error": "In our tests on 61 crystals, our DFT code and VASP agreed within 0.05 eV on a centre and 1 point on a share nine times in ten, but another choice of orbitals often changes a share by 10 to 60% of itself, and typically moves a centre by 0.1 eV, or by 0.3 for an early metal's d and 0.7 for a metal's p."}, "notes": ["Our DFT code projects the states on free atoms' orbitals, made orthogonal by Löwdin's method, and our own script averages over energy, so counts and shares are approximate.", "A shell's centre is the mean energy of the middle 80% of its filled states, over all its element's atoms, and its marks are the means around their 10% and 90% points. Its count includes its share of the bonds, so a formally empty shell has one too.", "Energies are from the Fermi level, and states are counted down to −12 eV, or −17 for Ba 5p, Ga 4s and Ga 4p. A shell may have gaps between its marks, so its centre is a mean and needn't be a level. Weight in a distant band can pull a mark far out, and the centre too.", "Densities of states are of both spins, and are converged to about 5%, except beside narrow peaks and in dips. Those at the Fermi level are averaged over about 0.1 eV, so beside a steep edge they take in its tail.", "The rest of the states lies in shells that aren't named, such as most elements' outer s, or in no orbital, as between the atoms. Most metals' empty p shells aren't projected on, so their neighbours' counts and shares take in part of that weight.", "The empty d shell of Ba is projected on for the shares, and not for the counts.", "The d shell of Ba is wide enough to take in part of the neighbours' states, so its weight at the Fermi level can be too high.", "These states are calculated without spin–orbit coupling, which would split Ba 5p."], "values": {"filled_shells": {"Ba 5p": {"electrons_per_atom": 5.9, "centre_eV": -13.25, "lower_mark_eV": -13.3, "upper_mark_eV": -10.5}, "Pd 4d": {"electrons_per_atom": 9.3, "centre_eV": -3.54, "lower_mark_eV": -5.4, "upper_mark_eV": -1.9}, "Ga 4s": {"electrons_per_atom": 1.1, "centre_eV": -6.37, "lower_mark_eV": -9.9, "upper_mark_eV": -1.5}, "Ga 4p": {"electrons_per_atom": 2.1, "centre_eV": -3.83, "lower_mark_eV": -8.9, "upper_mark_eV": -0.7}}, "states_at_the_fermi_level_per_eV_per_atom": 0.31, "mean_states_per_eV_per_atom_in_ranges_from_the_fermi_level": {"−1.5 to 0 eV": 0.4, "−0.3 to 0 eV": 0.37, "0 to 0.3 eV": 0.29, "0 to 1.5 eV": 0.31}, "shares_at_the_fermi_level_percent": {"Ga 4p": 43, "Pd 4d": 25, "Ga 4s": 15, "Ba 5d": 13, "the rest": 5}, "states_at_the_fermi_level_per_eV_per_atom_of_its_element": {"Ba 5d": 0.51, "Pd 4d": 0.26, "Ga 4s": 0.077, "Ga 4p": 0.22}}, "structure": {"cell": {"a": 9.035, "c": 5.509}, "sites": [["Ba", "2a", 0, 0, 0], ["Pd", "8f", 0.25, 0.25, 0.25], ["Ga", "8i", 0.3537, 0, 0], ["Ga", "8j", 0.2675, 0.5, 0]], "relaxed_in": "r²SCAN", "starting_structure": "a guess, made by putting other elements into a known structure and scaling its cell"}, "ground_state": {"method": "r²SCAN", "program": "our DFT code", "energy_above_hull_meV_per_atom": 126, "magnetic_order": "none"}, "notes_on_the_results": {"notes": ["Within 1.5 eV of the Fermi level the density of states, per eV and atom and averaged over about 0.1 eV, is highest (0.48) at the lower end of that range. Within 1.5 eV of the Fermi level it is lowest (0.28) at +1.10 eV."]}, "run_times": {"this_property": ["Our DFT code, r²SCAN single point with density of states, 2 runs (13 atoms, 8×8×8 k-mesh, 14×14×14 k-mesh for the density of states): 32 to 45 s each on 16 vCPUs (AMD EPYC).", "Of these, the runs added for the analysis of the shells (methods run: r²SCAN) used 8.5 vCPU-minutes.", "Of these, the runs added for the analysis of the Fermi level (methods run: r²SCAN) used 12 vCPU-minutes.", "A calculation may also rest on runs that weren't added for it."]}}